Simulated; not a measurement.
{"title": "F dissolved in Ta₂C, between its sites and at its vacancies", "series": ["F in conducting carbides, at vacancies", "F in conducting carbides, between the sites", "Light impurities in Ta₂C, at C vacancies", "Light impurities in Ta₂C, at Ta vacancies", "Light impurities in Ta₂C, between the sites"], "method": "Plane-wave PAW DFT in VASP 6.6.1, in a neutral periodic cell of the ideal crystal, of fixed size, with no spin–orbit coupling. The supercells have no spin, though PBEsol tested the guest's main structures for a moment. The learned potentials PET-OMat-S 1.0 and PET-MAD-S 1.6 proposed structures and shaped the optimiser's steps, and give none of the values. r²SCAN relaxed them with quicker settings: a coarse 2×2×2 k-mesh, a smearing of 0.2 eV, a cutoff of 400 eV, and softer PAW datasets, some with fewer semicore shells. Those also gave the guest's force constants, by central differences with the host held still. Its final energies are single points at 500 eV, with the recommended or harder datasets, on a 5×5×5 mesh in the coarse mesh's density (Harris's energy), extrapolated from a smearing of 0.1 eV to none. For those each structure was given any symmetry that it had within 0.1 Å, and stretched to those datasets' lattice, which was relaxed at 800 eV. r²SCAN+rVV10, PBEsol and RPBE gave single points at those structures on the coarse mesh, stretched to each one's own lattice (for r²SCAN+rVV10 only to first order, by the pressure), and take r²SCAN's correction for the mesh and its force constants. Each relaxed its own gases and elements.", "search": "Each potential relaxed the guest from starts all over the crystal and within 2.8 Å of each vacancy, and shook the lowest forms. Forms with a neighbour of another element in the vacancy, and the guest at that neighbour's site, were also sought. r²SCAN screened the unlike low ones by single points, and relaxed the likeliest. A lower form can be missed, and the guest meets no other defect or guest. Twenty random cases were searched again, harder and from another seed but with the same potentials. They gave no lower interstitial, and one trap that was 0.04 eV lower. ", "definitions": "A solution energy is that of putting one guest atom in the crystal, in the lowest form found, and is positive where that costs energy. It's static unless it has the zero-point energies, of the guest and the gas alone. At a vacancy the guest may take the empty site or lie beside it, and the removed atom joins its own pure element (diamond; body-centred cubic Ta), so those energies are lower in a crystal that is poor in that element, and the sites are not for one equilibrium. A binding energy is that gained when an interstitial guest meets a vacancy that is already there. A solubility is the guests per host atom in equilibrium with 1 bar of each named gas, for an ideal gas and guests that don't meet. Above about −2 it only says how far the guest's activity must fall for the solution to be dilute, and any compound that the guest forms with the host would cap it. Values at a temperature count the guest's own harmonic vibrations and its equivalent places, but not the host's vibrations, expansion, melting or changes of phase, which can be worth a decade or two. A relaxation volume is the defect's swelling of the crystal at a fixed shape: the rise in the cell's pressure times its volume, over the bulk modulus for an even scaling of the perfect crystal. A free crystal's can differ much where the crystal is anisotropic or its atoms shift under pressure, and a small one even in sign. The strain energy is roughly what the even swelling would release, and hasn't been taken off.", "known_errors": "We found no sound measurement for this sort of guest and host, so these values are unchecked. In tests, a still finer mesh moved solution and binding energies by up to 0.07 eV (6%) in eight cases, harder datasets at 600 eV by up to 0.04 eV (1%) in six, and a self-consistent density moved five solution energies by up to 0.03 eV (1%). Seventeen metals' vacancies were within 3% of a second program's. The fine mesh's own correction can be 0.6 eV (20 to 60%), so the other methods, which borrow it, aren't wholly independent. The cell's size wasn't tested. Relaxation volumes come from the coarse mesh, and were up to 12% off for five interstitials, and probably about 20% for copper's vacancy, though one doubtful test gave 50%.", "host": {"name": "Ta₂C", "structure": "anti-CdI₂ type", "space_group": "P-3m1 (164)", "r²SCAN lattice constants, Å": [3.113, 3.113, 4.946], "r²SCAN bulk modulus, under a uniform stretch with no relaxation, GPa": 289, "supercell": "108 sites, about 12 Å or more from their images", "formation energy, eV per atom": {"r²SCAN": -0.72, "r²SCAN+rVV10": -0.72, "PBEsol": -0.66, "RPBE": -0.65}, "r²SCAN mean Bader charges, e": {"Ta": 0.97, "C": -1.94}}, "forms": {"as an interstitial": {"solution energy, eV": {"from F₂ gas": {"static": {"r²SCAN": -0.98, "r²SCAN+rVV10": -1.06, "PBEsol": -0.85, "RPBE": -0.3}, "with zero-point energies": {"r²SCAN": -0.92, "r²SCAN+rVV10": -0.99, "PBEsol": -0.78, "RPBE": -0.23}}, "from HF, leaving H₂": {"static": {"r²SCAN": 1.84, "r²SCAN+rVV10": 1.76, "PBEsol": 1.95, "RPBE": 2.39}, "with zero-point energies": {"r²SCAN": 1.83, "r²SCAN+rVV10": 1.75, "PBEsol": 1.94, "RPBE": 2.38}}}, "agreement": "r²SCAN, r²SCAN+rVV10, PBEsol and RPBE put the static solution energy from F₂ gas from -1.06 to -0.30 eV, a spread of 78% of r²SCAN's value.", "log₁₀ of the solubility in this form": {"under F₂": {"100 °C": {"r²SCAN": 7.7, "r²SCAN+rVV10": 8.7, "PBEsol": 5.8, "RPBE": -1.5}, "400 °C": {"r²SCAN": 2.0, "r²SCAN+rVV10": 2.6, "PBEsol": 1.0, "RPBE": -3.1}, "800 °C": {"r²SCAN": -0.6, "r²SCAN+rVV10": -0.2, "PBEsol": -1.2, "RPBE": -3.8}}, "under HF and H₂": {"100 °C": {"r²SCAN": -29.7, "r²SCAN+rVV10": -28.7, "PBEsol": -31.3, "RPBE": -37.3}, "400 °C": {"r²SCAN": -18.9, "r²SCAN+rVV10": -18.3, "PBEsol": -19.7, "RPBE": -23.0}, "800 °C": {"r²SCAN": -13.8, "r²SCAN+rVV10": -13.4, "PBEsol": -14.3, "RPBE": -16.4}}}, "r²SCAN's lowest form": {"form": "The guest lies 1.79 Å from the nearest site, which is one of Ta.", "guest's nearest atoms' distances, Å": {"Ta": [1.99, 2.08, 2.08, 2.08]}, "guest's Bader charge, e": -0.85, "guest's Bader volume, Å³": 7.6, "quanta of the guest's vibrations, meV": [62, 62, 77], "relaxation volume, Å³": 8.3, "strain energy of the fixed cell, eV": 0.04, "atoms around the guest (x y z from it, Å)": "Ta 0.00 0.00 1.99; Ta 1.70 0.98 -0.70; Ta 0.00 -1.96 -0.70; Ta -1.70 0.98 -0.70; C -1.55 -0.90 -1.91; C 0.00 1.79 -1.91; C 1.55 -0.90 -1.91; Ta 0.00 0.00 -3.16"}}, "at the C vacancy": {"lone vacancy's formation energy, eV": {"r²SCAN": 3.59, "r²SCAN+rVV10": 3.63, "PBEsol": 3.43, "RPBE": 3.27}, "solution energy, with the making of the vacancy, eV": {"from F₂ gas": {"static": {"r²SCAN": 1.58, "r²SCAN+rVV10": 1.52, "PBEsol": 1.42, "RPBE": 1.89}, "with zero-point energies": {"r²SCAN": 1.59, "r²SCAN+rVV10": 1.53, "PBEsol": 1.44, "RPBE": 1.9}}, "from HF, leaving H₂": {"static": {"r²SCAN": 4.41, "r²SCAN+rVV10": 4.34, "PBEsol": 4.22, "RPBE": 4.58}, "with zero-point energies": {"r²SCAN": 4.34, "r²SCAN+rVV10": 4.27, "PBEsol": 4.15, "RPBE": 4.52}}}, "binding energy, eV": {"static": {"r²SCAN": 1.02, "r²SCAN+rVV10": 1.05, "PBEsol": 1.16, "RPBE": 1.08}, "with zero-point energies": {"r²SCAN": 1.08, "r²SCAN+rVV10": 1.11, "PBEsol": 1.22, "RPBE": 1.14}}, "agreement": "r²SCAN, r²SCAN+rVV10, PBEsol and RPBE put the static binding energy from 1.02 to 1.16 eV, a spread of 14% of r²SCAN's value.", "log₁₀ of the vacancies per host atom that would trap half of the guests": {"100 °C": {"r²SCAN": -15.3, "r²SCAN+rVV10": -15.6, "PBEsol": -17.1, "RPBE": -16.0}, "400 °C": {"r²SCAN": -9.0, "r²SCAN+rVV10": -9.1, "PBEsol": -10.0, "RPBE": -9.4}, "800 °C": {"r²SCAN": -6.1, "r²SCAN+rVV10": -6.2, "PBEsol": -6.7, "RPBE": -6.3}}, "in r²SCAN": {"form": "The guest is on a site of C, 0.0 Å from its centre.", "guest's nearest atoms' distances, Å": {"Ta": [2.34, 2.34, 2.34, 2.34, 2.34, 2.34]}, "guest's Bader charge, e": -0.89, "guest's Bader volume, Å³": 8.9, "quanta of the guest's vibrations, meV": [29, 29, 30], "relaxation volume, Å³": 2.3, "strain energy of the fixed cell, eV": 0.0, "atoms around the guest (x y z from it, Å)": "Ta 1.66 0.96 -1.34; Ta 0.00 -1.92 -1.34; Ta -1.66 0.96 -1.34; Ta 1.66 -0.96 1.34; Ta 0.00 1.92 1.34; Ta -1.66 -0.96 1.34; C -1.55 -2.69 0.00; C 1.55 2.69 0.00; C -3.10 0.00 0.00; C -1.55 2.69 0.00; C 3.10 0.00 0.00; C 1.55 -2.69 0.00"}}, "at the Ta vacancy": {"lone vacancy's formation energy, eV": {"r²SCAN": 5.4, "r²SCAN+rVV10": 5.58, "PBEsol": 5.67, "RPBE": 5.14}, "solution energy, with the making of the vacancy, eV": {"from F₂ gas": {"static": {"r²SCAN": 1.56, "r²SCAN+rVV10": 1.63, "PBEsol": 1.98, "RPBE": 1.93}, "with zero-point energies": {"r²SCAN": 1.59, "r²SCAN+rVV10": 1.66, "PBEsol": 2.01, "RPBE": 1.97}}, "from HF, leaving H₂": {"static": {"r²SCAN": 4.39, "r²SCAN+rVV10": 4.45, "PBEsol": 4.78, "RPBE": 4.63}, "with zero-point energies": {"r²SCAN": 4.34, "r²SCAN+rVV10": 4.4, "PBEsol": 4.73, "RPBE": 4.58}}}, "binding energy, eV": {"static": {"r²SCAN": 2.85, "r²SCAN+rVV10": 2.9, "PBEsol": 2.84, "RPBE": 2.91}, "with zero-point energies": {"r²SCAN": 2.89, "r²SCAN+rVV10": 2.94, "PBEsol": 2.88, "RPBE": 2.94}}, "agreement": "r²SCAN, r²SCAN+rVV10, PBEsol and RPBE put the static binding energy from 2.84 to 2.91 eV, a spread of 2% of r²SCAN's value.", "log₁₀ of the vacancies per host atom that would trap half of the guests": {"100 °C": {"r²SCAN": -39.5, "r²SCAN+rVV10": -40.1, "PBEsol": -39.3, "RPBE": -40.1}, "400 °C": {"r²SCAN": -22.2, "r²SCAN+rVV10": -22.5, "PBEsol": -22.1, "RPBE": -22.6}, "800 °C": {"r²SCAN": -14.2, "r²SCAN+rVV10": -14.4, "PBEsol": -14.1, "RPBE": -14.4}}, "in r²SCAN": {"form": "The guest lies 1.3 Å from the nearest site, which is one of Ta. Site with no atom of its own within 0.7 Å: Ta (1.3 Å from the guest).", "guest's nearest atoms' distances, Å": {"Ta": [2.18, 2.18, 2.18]}, "guest's Bader charge, e": -0.81, "guest's Bader volume, Å³": 10.4, "quanta of the guest's vibrations, meV": [42, 42, 44], "relaxation volume, Å³": 0.4, "strain energy of the fixed cell, eV": 0.0, "atoms around the guest (x y z from it, Å)": "Ta 1.61 0.93 -1.15; Ta 0.00 -1.86 -1.15; Ta -1.61 0.93 -1.15; C 1.55 -0.90 -2.38; C 0.00 1.79 -2.38; C -1.55 -0.90 -2.38; C -1.60 -0.92 2.55; C 0.00 1.85 2.55; C 1.60 -0.92 2.55; Ta -1.57 -2.67 1.32; Ta 1.53 2.70 1.32; Ta -3.10 -0.02 1.32; Ta -1.53 2.70 1.32; Ta 3.10 -0.02 1.32; Ta 1.57 -2.67 1.32"}}}, "run_times": ["a perfect crystal, relaxed in r²SCAN in VASP, 4 runs (1 to 3 atoms): 60 to 359 s each on 32 vCPUs (AMD EPYC, Intel Xeon).", "a perfect crystal, relaxed in PBEsol in VASP, 3 runs (1 to 3 atoms): 49 to 291 s each on 32 vCPUs (AMD EPYC, Intel Xeon).", "a perfect crystal, relaxed in RPBE in VASP, 3 runs (1 to 3 atoms): 35 to 324 s each on 32 vCPUs (AMD EPYC, Intel Xeon).", "a perfect crystal, relaxed in r²SCAN+rVV10 in VASP, 3 runs (1 to 3 atoms): 68 to 536 s each on 32 vCPUs (AMD EPYC).", "a reference gas, relaxed in r²SCAN in VASP, with its vibrations, 3 runs (2 atoms): 197 to 355 s each on 16 vCPUs (AMD EPYC, Intel Xeon).", "a reference gas, relaxed in PBEsol in VASP, with its vibrations, 3 runs (2 atoms): 142 to 195 s each on 16 vCPUs (AMD EPYC, Intel Xeon).", "a reference gas, relaxed in RPBE in VASP, with its vibrations, 3 runs (2 atoms): 90 to 153 s each on 16 vCPUs (AMD EPYC).", "a reference gas, relaxed in r²SCAN+rVV10 in VASP, with its vibrations, 3 runs (2 atoms): 550 to 829 s each on 16 vCPUs (AMD EPYC).", "single points in r²SCAN and r²SCAN+rVV10 in VASP, with Bader charges by critic2, and r²SCAN's levels on the fine mesh, 9 runs (107 to 109 atoms): 2,467 to 6,776 s each on 32 vCPUs (AMD EPYC, Intel Xeon).", "a PBEsol single point in VASP, on the coarse mesh, 9 runs (107 to 109 atoms): 506 to 1,010 s each on 16 vCPUs (AMD EPYC, Intel Xeon).", "a RPBE single point in VASP, on the coarse mesh, 9 runs (107 to 109 atoms): 681 to 1,243 s each on 16 vCPUs (AMD EPYC, Intel Xeon).", "a search for forms and paths with the learned potential PET-OMat-S 1.0, which only proposes structures (109 atoms): 756 s on 8 vCPUs (Intel Xeon).", "a search for forms and paths with the learned potential PET-MAD-S 1.6, which only proposes structures (109 atoms): 1,123 s on 8 vCPUs (Intel Xeon).", "the choice of the next runs, with any further paths from the learned potential PET-OMat-S 1.0, 8 runs: 2 to 630 s each on 4 vCPUs (AMD EPYC, Intel Xeon).", "a r²SCAN single point in VASP, to screen a proposed structure, 64 runs (107 to 109 atoms): 394 to 1,025 s each on 16 vCPUs (AMD EPYC, Intel Xeon).", "a r²SCAN relaxation in VASP, with the guest's force constants, 3 runs (108 to 109 atoms): 1,363 to 1,768 s each on 32 vCPUs (AMD EPYC, Intel Xeon).", "a r²SCAN search for a saddle in VASP, with the guest's force constants and a descent to its ends, 3 runs (109 atoms): 4,016 to 9,244 s each on 32 vCPUs (AMD EPYC, Intel Xeon).", "PBEsol single points in VASP, with and without spin, 4 runs (108 to 109 atoms): 1,298 to 2,041 s each on 16 vCPUs (AMD EPYC, Intel Xeon).", "a search for single sites' forms with the learned potential PET-MAD-S 1.6, which only proposes structures, 2 runs (107 atoms): 308 to 376 s each on 4 vCPUs (AMD EPYC).", "a search for single sites' forms with the learned potential PET-OMat-S 1.0, which only proposes structures, 2 runs (107 atoms): 250 to 279 s each on 4 vCPUs (AMD EPYC).", "a r²SCAN relaxation in VASP, 3 runs (107 atoms): 708 to 1,318 s each on 32 vCPUs (AMD EPYC, Intel Xeon).", "a search for the guest's forms at a vacancy with the learned potential PET-OMat-S 1.0, which only proposes structures, 4 runs (108 atoms): 140 to 190 s each on 8 vCPUs (AMD EPYC).", "a search for the guest's forms at a vacancy with the learned potential PET-MAD-S 1.6, which only proposes structures, 2 runs (108 atoms): 226 to 251 s each on 8 vCPUs (AMD EPYC)."]}